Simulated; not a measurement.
{"title": "Ordered monolayers of R–PO(OH)₂ (R = octyl) on bare Cu(100)", "method": "Plane-wave PAW DFT in VASP 6.6.1, at 0 K with no vibrations. rev-vdW-DF2 relaxed the structures, and r²SCAN+rVV10, optB88-vdW and BEEF-vdW are single points on those. The three vdW-DFs use VASP's recommended PAW datasets at 500 eV, and r²SCAN+rVV10 harder ones at 600 eV. The single points have real-space projectors, a dipole correction and on a metal a finer mesh of k-points than the relaxations. Smearing is Gaussian, of 0.15 eV on a metal and otherwise 0.03, and energies are extrapolated to none. At each density, rigid molecules with extended chains were packed from random starts, the learned potential PET-MAD-S with D3 relaxed and varied the best of those, and DFT relaxed the lowest few. The free molecule is the lowest of up to four conformers, with its chain extended. A second search on the potential began from the lowest arrangements of the heads and their protons that it had found with ethyl tails.", "known_errors": "This kind of calculation missed our marks against measured monolayers, each of which was compared at its measured density, or else at the one with the lowest energy per molecule. For 33 layers the change of work function was off by 0.5 to 0.6 eV (69 to 87%, by the functional), mostly too negative, which is about as poor as guessing one value. Only 8 of those were measured from a clean face, and there rev-vdW-DF2 was off by 0.4 eV (56%). The tilts of 22 were off by 23° (109%), mostly too large. The thicknesses of 13 were off by 18%, and the densities of 18 by 19%, both mostly too small. The energies are unchecked. A second, harder search of 55 random layers found a packing over 0.1 eV lower for 3 of them, by up to 0.3 eV (16%). It moved their changes of work function, which depend strongly on the packing, by about 0.14 eV (12%) on average, and by up to 1.6 eV. Finer k-points moved 16 layers' energies by at most 0.02 eV (0.3% on average). The layer is a perfect crystal with at most three molecules in its cell, on a flat face. So small a cell can space the heads unevenly, which overstates a layer's crowding. A real layer has disordered chains, domains and pinholes, and may rebuild the face, as thiolates do on Cu, Ag and Au by binding adatoms. The search started from the stated form of the head, with acidic protons free to move, so another form may be lower. No barrier to forming the layer, or to its falling apart, was calculated. The energies leave out the entropy that a gas loses on binding, and any solvent, so they don't by themselves say which density forms. ", "face": {"name": "bare Cu(100)", "made": "The slab was cut from the bulk crystal, with 4 atomic layers. The lowest 2 are held at the bulk's places. It keeps the lattice constants of r²SCAN+rVV10, and was relaxed again in each layer's own cell."}, "molecule": {"formula": "C₈H₁₉O₃P", "smiles": "OP(=O)(O)CCCCCCCC", "R": "octyl"}, "equation": "R–PO(OH)₂ → RPO₃H* + ½ H₂", "notation": "* marks what is on the face, and a negative energy is downhill from the clean face and the gas. A tilt is from the face's normal, and the thickness runs from the clean face's highest atom to each molecule's highest, both other than H, and is averaged over the cell's molecules. The change of work function is that of the vacuum level over the face, against that under the slab.", "layers": [{"molecules_per_nm²": 5.26, "area_per_molecule_Å²": 19.0, "molecules_in_the_cell": 2, "k_points": "8×6", "energy_of_the_equation_per_molecule_eV": {"rev-vdW-DF2": -2.29, "r²SCAN+rVV10": -2.61, "optB88-vdW": -2.7, "BEEF-vdW": -1.65}, "energy_per_area_in_rev-vdW-DF2_eV_per_nm²": -12.1, "change_of_work_function_eV": {"rev-vdW-DF2": -0.89, "r²SCAN+rVV10": -0.91, "optB88-vdW": -0.83, "BEEF-vdW": -0.71}, "work_function_of_the_clean_slab_eV": {"rev-vdW-DF2": 4.81, "r²SCAN+rVV10": 4.66, "optB88-vdW": 4.84, "BEEF-vdW": 4.74}, "tilt_of_each_tail_degrees": [20, 22], "thickness_Å": 12.7, "gauche_bonds_within_the_cell's_tails": 0, "each_molecule's_bonds_to_the_face_Å": ["O–Cu 1.94", "O–Cu 2.04, O–Cu 2.04, O–Cu 2.07, O–Cu 2.07"], "packings_relaxed_with_the_potential": 234, "DFT's_other_packings_above_it_eV_per_molecule": [0.14, 0.15, 0.17], "doubts": ["Some of these results are doubtful; see the notes after them."], "notes_on_the_results": {"doubts": ["A proton has passed between the cell's heads, which hold 0 and 2 acidic H, so the equation gives only their average form."]}}, {"molecules_per_nm²": 4.51, "area_per_molecule_Å²": 22.2, "molecules_in_the_cell": 2, "k_points": "5×7", "energy_of_the_equation_per_molecule_eV": {"rev-vdW-DF2": -2.33, "r²SCAN+rVV10": -2.67, "optB88-vdW": -2.75, "BEEF-vdW": -1.75}, "energy_per_area_in_rev-vdW-DF2_eV_per_nm²": -10.5, "change_of_work_function_eV": {"rev-vdW-DF2": -0.85, "r²SCAN+rVV10": -0.87, "optB88-vdW": -0.79, "BEEF-vdW": -0.67}, "work_function_of_the_clean_slab_eV": {"rev-vdW-DF2": 4.81, "r²SCAN+rVV10": 4.65, "optB88-vdW": 4.83, "BEEF-vdW": 4.73}, "tilt_of_each_tail_degrees": [39, 37], "thickness_Å": 11.2, "gauche_bonds_within_the_cell's_tails": 0, "each_molecule's_bonds_to_the_face_Å": ["O–Cu 1.97, O–Cu 2.05", "O–Cu 2.07, O–Cu 2.07, O–Cu 2.11"], "packings_relaxed_with_the_potential": 240, "DFT's_other_packings_above_it_eV_per_molecule": [0.12, 0.14, 0.15]}, {"molecules_per_nm²": 3.94, "area_per_molecule_Å²": 25.4, "molecules_in_the_cell": 1, "k_points": "8×8", "energy_of_the_equation_per_molecule_eV": {"rev-vdW-DF2": -2.18, "r²SCAN+rVV10": -2.5, "optB88-vdW": -2.58, "BEEF-vdW": -1.63}, "energy_per_area_in_rev-vdW-DF2_eV_per_nm²": -8.6, "change_of_work_function_eV": {"rev-vdW-DF2": -1.43, "r²SCAN+rVV10": -1.46, "optB88-vdW": -1.39, "BEEF-vdW": -1.26}, "work_function_of_the_clean_slab_eV": {"rev-vdW-DF2": 4.86, "r²SCAN+rVV10": 4.69, "optB88-vdW": 4.88, "BEEF-vdW": 4.77}, "tilt_of_each_tail_degrees": [49], "thickness_Å": 10.0, "gauche_bonds_within_the_cell's_tails": 0, "each_molecule's_bonds_to_the_face_Å": ["O–Cu 2.03, O–Cu 2.15, O–Cu 2.17"], "packings_relaxed_with_the_potential": 240, "DFT's_other_packings_above_it_eV_per_molecule": [0.02, 0.09]}], "between_the_densities": {"molecules_per_nm²_with_the_lowest_energy_per_molecule": {"rev-vdW-DF2": 4.51, "r²SCAN+rVV10": 4.51, "optB88-vdW": 4.51, "BEEF-vdW": 4.51}, "one_density_is_within_0.05_eV_of_the_lowest_in_every_method": true, "energy_of_each_added_molecule_eV": {"from 3.94 to 4.51 per nm²": {"rev-vdW-DF2": -3.4, "r²SCAN+rVV10": -3.9, "optB88-vdW": -3.9, "BEEF-vdW": -2.6}, "from 4.51 to 5.26 per nm²": {"rev-vdW-DF2": -2.1, "r²SCAN+rVV10": -2.2, "optB88-vdW": -2.4, "BEEF-vdW": -1.0}}, "note": "An added molecule's energy is a small difference between two layers, which magnifies their errors several times."}, "structure_of_one_layer": {"molecules_per_nm²": 4.51, "cell_Å": [[-7.552, 2.518, 0.0], [-2.518, -5.035, 0.0], [0.0, 0.0, 36.0]], "atoms_Å": ["Cu -6.29 -1.26 1.00 held", "Cu -5.04 0.00 2.78 held", "Cu -3.79 1.25 4.64", "Cu -5.04 -2.51 6.35", "Cu -6.29 1.26 1.00 held", "Cu -7.55 -2.52 2.78 held", "Cu -6.28 -1.24 4.63", "Cu -5.05 0.00 6.51", "Cu -3.78 -1.26 1.00 held", "Cu -2.52 0.00 2.78 held", "Cu -3.78 -3.78 4.61", "Cu -2.56 -2.53 6.48", "Cu -3.78 1.26 1.00 held", "Cu -5.04 -2.52 2.78 held", "Cu -3.76 -1.25 4.66", "Cu -2.48 0.02 6.48", "Cu -1.26 -1.26 1.00 held", "Cu 0.00 0.00 2.78 held", "Cu -8.81 -1.25 4.62", "Cu -7.56 0.04 6.47", "Cu -3.78 -3.78 1.00 held", "Cu -2.52 -2.52 2.78 held", "Cu -1.27 -1.28 4.66", "Cu 0.00 -0.01 6.39", "Cu -8.81 -1.26 1.00 held", "Cu -7.55 0.00 2.78 held", "Cu -6.29 1.26 4.66", "Cu -7.53 -2.52 6.44", "O -7.52 -4.65 8.52", "P -6.27 -5.19 9.26", "O -4.98 -5.15 8.44", "O -6.56 -6.69 9.74", "C -6.06 -4.19 10.74", "C -4.85 -4.56 11.61", "C -4.59 -3.50 12.68", "C -3.43 -3.84 13.61", "C -3.15 -2.74 14.62", "C -2.04 -3.07 15.62", "C -1.76 -1.93 16.61", "C -0.66 -2.25 17.62", "H -6.02 -7.38 9.23", "H -7.00 -4.22 11.32", "H -5.95 -3.16 10.36", "H -3.96 -4.67 10.96", "H -5.02 -5.55 12.08", "H -5.51 -3.35 13.28", "H -4.40 -2.54 12.17", "H -2.52 -4.04 13.01", "H -3.65 -4.79 14.15", "H -2.89 -1.81 14.08", "H -4.08 -2.50 15.18", "H -2.31 -3.98 16.18", "H -1.11 -3.31 15.07", "H -2.70 -1.69 17.15", "H -1.50 -1.02 16.04", "H -0.47 -1.41 18.30", "H 0.29 -2.49 17.10", "H -0.93 -3.13 18.23", "O -10.07 -0.84 8.38", "P -8.78 -1.33 9.06", "O -7.56 -1.30 8.11", "O -8.98 -2.81 9.59", "C -8.50 -0.30 10.50", "C -7.35 -0.73 11.42", "C -7.11 0.31 12.53", "C -6.04 -0.10 13.54", "C -5.74 1.02 14.55", "C -4.67 0.66 15.58", "C -4.36 1.81 16.54", "C -3.28 1.48 17.57", "H -8.40 -3.55 9.14", "H -9.45 -0.26 11.06", "H -8.32 0.72 10.10", "H -6.42 -0.86 10.83", "H -7.58 -1.71 11.87", "H -8.06 0.50 13.06", "H -6.83 1.27 12.05", "H -5.11 -0.38 13.02", "H -6.37 -1.00 14.08", "H -5.41 1.92 13.99", "H -6.67 1.31 15.07", "H -4.99 -0.23 16.16", "H -3.74 0.36 15.06", "H -5.29 2.10 17.06", "H -4.06 2.70 15.96", "H -3.08 2.33 18.24", "H -2.33 1.21 17.08", "H -3.58 0.62 18.20"]}, "run_times": ["rev-vdW-DF2 relaxation of a molecule in VASP, with the learned potential PET-MAD-S choosing the steps, 4 runs (31 atoms): 406 to 775 s each on 32 vCPUs (AMD EPYC).", "single points of a molecule in VASP, in rev-vdW-DF2, optB88-vdW, BEEF-vdW (31 atoms): 419 s on 32 vCPUs (AMD EPYC).", "single points of a molecule in VASP, in r²SCAN+rVV10 (31 atoms): 472 s on 32 vCPUs (AMD EPYC).", "rev-vdW-DF2 relaxation of a molecule in VASP, with the learned potential PET-MAD-S choosing the steps (2 atoms): 160 s on 8 vCPUs (AMD EPYC).", "single points of a molecule in VASP, in rev-vdW-DF2, optB88-vdW, BEEF-vdW (2 atoms): 206 s on 8 vCPUs (AMD EPYC).", "single points of a molecule in VASP, in r²SCAN+rVV10 (2 atoms): 183 s on 8 vCPUs (AMD EPYC).", "search over packings with the learned potential PET-MAD-S and D3, 12 runs (48 to 88 atoms): 271 to 611 s each on 32 vCPUs (AMD EPYC, Intel Xeon).", "rev-vdW-DF2 relaxation in VASP, with the learned potential PET-MAD-S choosing the steps, 9 runs (84 to 88 atoms): 974 to 7,620 s each on 32 vCPUs (AMD EPYC, Intel Xeon).", "rev-vdW-DF2 relaxation in VASP, with the learned potential PET-MAD-S choosing the steps, 12 runs (16 to 46 atoms): 460 to 1,858 s each on 16 vCPUs (AMD EPYC, Intel Xeon).", "single points in VASP, in rev-vdW-DF2, optB88-vdW, BEEF-vdW, 3 runs (84 to 88 atoms): 1,543 to 2,262 s each on 32 vCPUs (AMD EPYC).", "single points in VASP, in rev-vdW-DF2, optB88-vdW, BEEF-vdW, 7 runs (16 to 46 atoms): 826 to 3,039 s each on 16 vCPUs (AMD EPYC, Intel Xeon).", "single points in VASP, in r²SCAN+rVV10, 6 runs (16 to 88 atoms): 897 to 2,431 s each on 32 vCPUs (AMD EPYC, Intel Xeon).", "single points in VASP, in rev-vdW-DF2, with spin, 2 runs (84 to 88 atoms): 843 to 967 s each on 32 vCPUs (AMD EPYC, Intel Xeon).", "search over packings with the learned potential PET-MAD-S and D3, 6 runs (28 to 46 atoms): 141 to 248 s each on 16 vCPUs (AMD EPYC, Intel Xeon).", "single points in VASP, in rev-vdW-DF2, with spin (46 atoms): 1,003 s on 16 vCPUs (AMD EPYC)."]}